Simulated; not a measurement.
{"formula": "La3Sb2S", "space_group": "Immm", "property": "orbital make-up of the electronic states", "method": {"name": "r²SCAN+rVV10, with Löwdin's projections of the states", "program": "our DFT code", "known_error": "In our tests on 61 crystals, our DFT code and VASP agreed within 0.05 eV on a centre and 1 point on a share nine times in ten, but another choice of orbitals often changes a share by 10 to 60% of itself, and typically moves a centre by 0.1 eV, or by 0.3 for an early metal's d and 0.7 for a metal's p."}, "notes": ["Our DFT code projects the states on free atoms' orbitals, made orthogonal by Löwdin's method, and our own script averages over energy, so counts and shares are approximate.", "A shell's centre is the mean energy of the middle 80% of its filled states, over all its element's atoms, and its marks are the means around their 10% and 90% points. Its count includes its share of the bonds, so a formally empty shell has one too.", "Energies are from the Fermi level, and states are counted down to −12 eV, or −17 for La 5d, Sb 5s, Sb 5p and S 3p. A shell may have gaps between its marks, so its centre is a mean and needn't be a level. Weight in a distant band can pull a mark far out, and the centre too.", "Densities of states are of both spins, and are converged to about 5%, except beside narrow peaks and in dips. Those at the Fermi level are averaged over about 0.1 eV, so beside a steep edge they take in its tail.", "The rest of the states lies in shells that aren't named, such as most elements' outer s, or in no orbital, as between the atoms. Most metals' empty p shells aren't projected on, so their neighbours' counts and shares take in part of that weight.", "The d shell of La is wide enough to take in part of the neighbours' states, so its weight in the filled states and at the Fermi level can be too high.", "The f shell of La is empty in the free atom, so its count is mixed in from other states, and its weight in the filled states and at the Fermi level depends much on the projection.", "These states are calculated without spin–orbit coupling, which would split Sb 5p."], "values": {"filled_shells": {"La 5d": {"electrons_per_atom": 2.0, "centre_eV": null, "lower_mark_eV": null, "upper_mark_eV": -0.7}, "La 4f": {"electrons_per_atom": 0.2, "centre_eV": -2.03, "lower_mark_eV": -4.8, "upper_mark_eV": -0.3}, "Sb 5s": {"electrons_per_atom": 1.5, "centre_eV": -9.15, "lower_mark_eV": -9.5, "upper_mark_eV": -8.7}, "Sb 5p": {"electrons_per_atom": 3.7, "centre_eV": -2.36, "lower_mark_eV": -3.3, "upper_mark_eV": -1.5}, "S 3p": {"electrons_per_atom": 4.6, "centre_eV": -4.27, "lower_mark_eV": -4.6, "upper_mark_eV": -3.4}}, "states_at_the_fermi_level_per_eV_per_atom": 0.34, "mean_states_per_eV_per_atom_in_ranges_from_the_fermi_level": {"−1.5 to 0 eV": 0.21, "−0.3 to 0 eV": 0.28, "0 to 0.3 eV": 0.41, "0 to 1.5 eV": 0.89}, "shares_at_the_fermi_level_percent": {"La 5d": 73, "La 4f": 12, "Sb 5p": 9, "S 3p": 2, "the rest": 4}, "states_at_the_fermi_level_per_eV_per_atom_of_its_element": {"La 5d": 0.5, "La 4f": 0.085, "Sb 5s": 0.002, "Sb 5p": 0.093, "S 3p": 0.037}}, "structure": {"cell": {"a": 4.464, "b": 6.354, "c": 13.378}, "sites": [["La", "2a", 0, 0, 0], ["La", "4i", 0, 0, 0.3438], ["Sb", "4j", 0.5, 0, 0.1704], ["S", "2d", 0.5, 0, 0.5]], "relaxed_in": "r²SCAN+rVV10", "starting_structure": "a guess, made by putting other elements into a known structure and scaling its cell"}, "ground_state": {"method": "r²SCAN+rVV10", "program": "our DFT code", "energy_above_hull_meV_per_atom": 37, "magnetic_order": "none"}, "notes_on_the_results": {"notes": ["Part of La 5d lies far down, among the s bands, which pull its lower mark down to −7.7 eV, and can pull its centre too, which comes out at −2.91 eV, so neither is given as a value.", "Within 1.5 eV of the Fermi level the density of states, per eV and atom and averaged over about 0.1 eV, is highest (2.96) at the upper end of that range. Within 1.5 eV of the Fermi level it is lowest (0.060) at −0.95 eV."]}, "run_times": {"this_property": ["Our DFT code, r²SCAN+rVV10 single point with density of states (6 atoms, 9×9×9 k-mesh, 16×16×16 k-mesh for the density of states): 43 s on 16 vCPUs (Intel Xeon)."]}}